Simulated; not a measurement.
{"series": "Thermal ALD from TiCl4 and Al(CH3CH(CH2)CH3)3", "what_changes": "the film or its face", "about": "These values are gathered from the members' own records, and the series may have further members that aren't given here. A pair of members is compared in the methods that have both. The methods disagree on it if two put it in opposite orders, each by more than any stated margin, and it's otherwise too close to tell if one is within that margin. Signs are counted likewise. A percentage is null where the mean size is within the margin. Agreement between methods doesn't show that they're right.", "quantities": [{"quantity": "the width of the film's window of self-limited growth up to 400 °C, in K (25 for each temperature in it)", "methods_and_checks": ["Our own mean-field simulations of thermal ALD on one face of the film, every 25 °C from 50 to 650 °C, with rate constants from plane-wave DFT: rev-vdW-DF2's structures and vibrations, and each functional's single points. Doses are 10 Pa of the precursor for 2 s and 100 Pa of each co-reactant for 10 s. optB88-vdW is close kin to rev-vdW-DF2, and RPBE has no dispersion, which can give a molecule a false barrier to landing. The model has only the film's own surface and buries free carbon only where a quantity says so, so it can miss the decomposition that ends a real window. It assumes that by-products never return, so that an uphill cycle can run, that a dose of Si or B limits itself, and that just one layer of a compound film can react in a cycle, and mixes freely. It also assumes that H and a co-reactant's own species don't crowd the precursor's, though in DFT's layers they do. Many windows rest on that, so a note gives rev-vdW-DF2's value with shared crowding where it differs. Each cycle has its own list of steps, whose choice can change a carbon-bearing precursor's growth hundreds of times, and decide whether there is any. A full layer can jam, since a step's products need their whole size in it, which can give a false lack of growth. Growth can be very sensitive to those sizes: making one residue 7% smaller cut one cycle's a hundredfold, and giving fragments that differ only in H their own sizes, in place of one, moved some onsets by over 200 K, in several functionals alike. Growth counts as the film's where it's near its composition, the precursor doesn't go on depositing with its residues, and no one foreign solid stays favoured, with over one atom a nm² of its foreign elements on the face, through all the doses (in unlimited growth, the precursor's) of the last cycle, or of most of the last ones where they swing. One usually is after some dose, so a real film may be impure. Growth doesn't count as self-limited where a longer dose of the precursor, or of a co-reactant with Al or Zn, was found to raise the deposit steeply, to several layers. All four functionals put every checked deposition from a halide, a carbonyl or RuO4 too far uphill, by about half of its enthalpy's mean size, so a lack of growth, or etching, may be false even where they agree. This model missed our pass mark against published processes (70% of each outcome right, and temperatures within 50 K, better than guessing their median and 75% in order). So did an earlier version, whose cases guided its changes. It ran at its own doses, on flat faces, and is fitted to no case, but wasn't built blind to any. Growth counted, self-limited or not, at any temperature that the paper tried, unless one foreign solid stayed favoured. The figures are rev-vdW-DF2's. Its new cases are too few for a pass. Of 6 processes that grew the metal, it grew it in 3, but all of those are just old cases with one more dose. In 6 that grew an oxide or a nitride, it grew no metal, but nothing else either. For 7 precursors, its temperatures of decomposition were a mean 219 K from the published ones (42% of the absolute temperature; +162 K with its sign), or 120 K (23%; +40 K) if their carbon can become graphite, against 85 K for guessing their median. Many of the published ones are only upper bounds, and one is disputed. On the old cases, which are no test of the changes, it grew the metal in 19 of the 24 that did (RPBE in 4, and rev-vdW-DF2 in 2 if every adsorbate crowds every other), and wrongly in 3 of the 11 that didn't. It was off by 78 K (16%; +58 K) in 18 lowest reported temperatures of growth, against 47 K for guessing, and by 267 K (50%; +255 K) in 8 of decomposition, or 126 K (24%; +37 K) with graphite, against 86 K. Temperatures outside 50 to 650 °C count as those ends, and without graphite 9 of the 15 precursors didn't decompose below 650 °C. Most of the processes that grew the metal burn the ligands of Ru, Rh or Ir, and none confirms the model's growth from a chloride, or of a silicide or an aluminide. The model also missed our pass mark on published processes for Co, Cu, Ni, Pt, W and four nitrides, with no silicide or aluminide among them. They were listed beforehand, but the model was then changed after runs on closely related cycles, and a few weren't calculated. In rev-vdW-DF2 it grew the metal in 13 of 15 that did (7 if every adsorbate crowds every other, and 4 in RPBE), though two of those were only a Cu precursor's own decomposition. The count stayed at 13 until more of nitrogen's steps were added, which made it 14, but that came after these results had been seen, so the gain is no test. It grew the metal in just 2 of 12 more that had been set aside as poorer tests. It grew a conducting nitride in 2 of 10 that did, and only from 450 °C. Of 28 that gave an oxide, another nitride or nothing, it wrongly grew the conductor in 11 (4 with that crowding), and nothing in 14. With O₂ or O₃ as the only co-reactant, all 12 processes of Co, Cu, Ni and W really gave oxides, but it gave the metal in 7. It was off by a mean 122 K (23% of the absolute temperature; +89 K with its sign) in 11 lowest reported temperatures of growth, most of all on the nitrides, against 79 K for guessing their median. In 11 temperatures of decomposition, many only bounds and none on Cu or Ni, it was off by 264 K (51%; +264 K), or 135 K (26%; +84 K) with graphite, against 66 K. Those figures count as 650 °C the 2 that didn't grow below that, and the 7 that didn't decompose (1 with graphite)."], "members": [{"member": "Al₃Ti(110)", "note": "With shared crowding, 50 K. TiCl3 leaves as fast as its vapour pressure in the model allows at 175 to 225 °C in rev-vdW-DF2; 200 to 275 °C in r²SCAN+rVV10; 225 to 300 °C in optB88-vdW. That rate is an upper bound, and the pressure can be several powers of ten off, so any etching, onset or end of growth there is unsure. Up to 400 °C the film is etched as TiCl3 in only some functionals (150 to 400 °C in RPBE), so that may be their error. At 150 °C that gas's vapour pressure is about 1e-7 Pa in rev-vdW-DF2, 1e-8 Pa in r²SCAN+rVV10, 1e-9 Pa in optB88-vdW and 1e9 Pa in RPBE. In rev-vdW-DF2 at 200 to 375 °C a dose converts or removes nearly all of the main solid in the one layer within reach, so with a deeper reach it might go on.", "rev-vdW-DF2": 0.0, "r²SCAN+rVV10": 0.0, "optB88-vdW": 0.0, "RPBE": 0.0}, {"member": "γ-TiAl(110)", "note": "TiCl3 leaves as fast as its vapour pressure in the model allows at 175 to 225 °C in rev-vdW-DF2; 200 to 250 °C in r²SCAN+rVV10; 225 °C in optB88-vdW. That rate is an upper bound, and the pressure can be several powers of ten off, so any etching, onset or end of growth there is unsure. Up to 400 °C the film is etched as TiCl3 in only some functionals (275 °C in r²SCAN+rVV10; 175 to 400 °C in RPBE), so that may be their error. At 175 °C that gas's vapour pressure is about 1e-6 Pa in rev-vdW-DF2, 1e-7 Pa in r²SCAN+rVV10, 1e-7 Pa in optB88-vdW and 1e9 Pa in RPBE. Near or below the simulated amounts of C* and Cl*, DFT's layers rebuild the face or react, so their saturation is unsure, and a real face may go on reacting.", "rev-vdW-DF2": 0.0, "r²SCAN+rVV10": 0.0, "optB88-vdW": 0.0, "RPBE": 0.0}], "agreement": {"margin": 25.0, "all methods but RPBE": {"on_each_member's_sign": {"agree": 0, "disagree": 0, "too_close_to_tell": 2}, "on_each_pair's_order": {"agree": 0, "disagree": 0, "too_close_to_tell": 1}}, "all methods": {"on_each_member's_sign": {"agree": 0, "disagree": 0, "too_close_to_tell": 2}, "on_each_pair's_order": {"agree": 0, "disagree": 0, "too_close_to_tell": 1}}, "r²SCAN+rVV10 against rev-vdW-DF2": {"on_each_member's_sign": {"agree": 0, "disagree": 0, "too_close_to_tell": 2}, "on_each_pair's_order": {"agree": 0, "disagree": 0, "too_close_to_tell": 1}, "mean_difference": 0.0, "mean_absolute_difference_as_percent_of_the_mean_size": null, "mean_absolute_difference_in_changes_between_members_as_percent_of_their_mean_size": null}, "optB88-vdW against rev-vdW-DF2": {"on_each_member's_sign": {"agree": 0, "disagree": 0, "too_close_to_tell": 2}, "on_each_pair's_order": {"agree": 0, "disagree": 0, "too_close_to_tell": 1}, "mean_difference": 0.0, "mean_absolute_difference_as_percent_of_the_mean_size": null, "mean_absolute_difference_in_changes_between_members_as_percent_of_their_mean_size": null}, "RPBE against rev-vdW-DF2": {"on_each_member's_sign": {"agree": 0, "disagree": 0, "too_close_to_tell": 2}, "on_each_pair's_order": {"agree": 0, "disagree": 0, "too_close_to_tell": 1}, "mean_difference": 0.0, "mean_absolute_difference_as_percent_of_the_mean_size": null, "mean_absolute_difference_in_changes_between_members_as_percent_of_their_mean_size": null}}}]}